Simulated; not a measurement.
{"series": "Local modes of C_Si–Si_C in 4H-SiC, by charge", "what_changes": "the charge", "about": "These values are gathered from the members' own records, and the series may have further members that aren't given here. A pair of members is compared in the methods that have both. The methods disagree on it if two put it in opposite orders, each by more than any stated margin, and it's otherwise too close to tell if one is within that margin. Signs are counted likewise. A percentage is null where the mean size is within the margin. Agreement between methods doesn't show that they're right.", "quantities": [{"quantity": "the harmonic wavenumber of the highest local vibrational mode of the defect's light atoms and their neighbours, in cm⁻¹", "methods_and_checks": ["Plane-wave PAW DFT in VASP, by finite displacements, in cells of 64 to 224 sites. Each method relaxes the defect itself, on one fixed lattice. A mode counts as local only outside the host's phonon bands, so a defect with none may still vibrate faster than one whose mode lies in a gap between them. Another method's value is for the mode that is highest in r²SCAN, though it may not be that method's own highest. It's r²SCAN's value times their ratio, which may be from a smaller cell or fewer k-points. A small v is a vacancy. For modes of heavier atoms, r²SCAN passed a check against 45 measured lines in semiconductors, with none in an oxide. It found no mode for one. Its harmonic values of the rest were 2.0% off on average and 9% at worst, and its changes between defects in one host were 8% off, with the right sign in 269 of the 270 that were over 3%. HSE06 was about 2% off, and PBEsol and RPBE 3 to 4% too low."], "members": [{"member": "0", "note": "In r²SCAN it lies 3% above the host's phonon bands, but so near them that the longest longitudinal optical waves, which the cell lacks, may reach it. The light atom with the largest share is C (64%), which is nearest to C at 1.65 Å and C at 1.66 Å.", "r²SCAN": 981.0, "HSE06": 995.0, "PBEsol": 953.0, "RPBE": 959.0}, {"member": "+1", "note": "In r²SCAN it lies 3% above the host's phonon bands, but so near them that the longest longitudinal optical waves, which the cell lacks, may reach it. The light atom with the largest share is C (66%), which is nearest to C at 1.65 Å and C at 1.66 Å.", "r²SCAN": 984.0, "HSE06": 1008.0}], "agreement": {"margin": 10.0, "all methods": {"on_each_member's_sign": {"agree": 2, "disagree": 0}, "on_each_pair's_order": {"agree": 0, "disagree": 0, "too_close_to_tell": 1}}, "HSE06 against r²SCAN": {"on_each_member's_sign": {"agree": 2, "disagree": 0}, "on_each_pair's_order": {"agree": 0, "disagree": 0, "too_close_to_tell": 1}, "mean_difference": 19.0, "mean_absolute_difference_as_percent_of_the_mean_size": 1.9, "mean_absolute_difference_in_changes_between_members_as_percent_of_their_mean_size": null}}}]}